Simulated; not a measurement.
{"reaction": "MoI4 + HN(CH3)2 → Mo(N(CH3)2)I3 + HI", "what": "Protolysis in the gas: the N(CH3)2 of HN(CH3)2 takes the place of I on Mo, and that leaves with its H.", "about": "One reaction of two uncharged molecules in the gas. The first is a precursor for atomic layer or chemical vapour deposition, a fragment of one or the product of its earlier exchanges, and the other a co-reactant, etchant, by-product or radical that it may meet. Such reactions run where doses overlap, and are only analogues of those on a surface. The reaction was listed by rule, so the same pair may react faster in another way, and its molecules may never have been made. Each is taken as a monomer, though some, such as BH3 and many of Al's, dimerise. Formulas show which atoms are joined, and no multiple bonds.", "method": {"program": "PySCF 2.15.1, in Gaussian basis sets with density fitting. Elements beyond Kr have scalar-relativistic core potentials, and lighter ones no relativity.", "search": "The learned potential OrbMol-v2 searched each molecule's shapes, conformers and spins. It sought the path from random guesses with the bonds half made, and by drawing the free molecules together, and followed each saddle down on both sides. Isomers of one complex are taken to interconvert freely.", "structures": "The lowest few forms of each molecule and the lowest path's saddles were relaxed in ωB97X-D3(BJ), in def2-TZVP with def2-SVP on C and H. So were that path's intermediates, and the reactants' complex and the deepest one where the potential binds them by over 34 kJ/mol, in one whole spin. That functional also gave the harmonic vibrations (by finite differences), the dipoles, the Mayer bond orders and the Hirshfeld charges, whose free atoms are spherical, spin-restricted Hartree–Fock ones.", "energies": "Single points on those structures in def2-TZVPD, with no counterpoise correction. ωB97M-V is the main method, and each molecule has the spin that is lowest in it. Open shells are unrestricted, and so is a singlet saddle, pair's complex or molecule with a partly filled d shell, where ωB97X-D3(BJ) finds that lower. Those states were tested for stability only in that functional, from which the others start. The d⁰ molecules of Cr, Ru and Os were tested too, unless a doubt says otherwise, but are taken as open shells only where all four functionals prefer that by 8 kJ/mol or more, since exact exchange favours it. Other singlet molecules are restricted and untested. r²SCAN has no exact exchange, and usually puts barriers too low. Spin–orbit coupling is left out, but for the levels of free O, OH and halogen atoms, which are from separate first-order PBE0 runs in our DFT code.", "thermal_terms": "Ideal gases at 1 bar, of rigid rotors with unscaled harmonic vibrations, each in one conformer. The entropy of modes under about 100 cm⁻¹ is damped by Grimme's formula. All the methods share these terms.", "rates": "Transition-state theory from the free reactants over each saddle, with Eckart's tunnelling. That is in series with their meeting, as hard spheres 5 Å across, and with the products' parting, by detailed balance with such a meeting (or for a single product, with its falling apart at kT/h). They're forward rates, in the limit of high pressure, with any complex in a steady state. An error of 10 kJ/mol changes one eightfold at 300 °C. The shared entropies' error can be tenfold too, and isn't in the spread."}, "known_errors": ["Against measurements on small molecules, ωB97M-V missed three of our five marks. Its reaction enthalpies are off by 7 kJ/mol on average (8%) in 27 cases with no transition metal, which passed, and by 20 (24%) in 14 with one, which missed. Its 16 rates of abstraction are off threefold on average, which passed. Its 12 other rates are off twentyfold, and their changes between like cases by 106%, which missed. The worst are its only two of transition metals: Ti(NMe2)4 with NH3 is ten million times too slow, for no known reason, and Fe(CO)4 with H2, which changes spin, 20,000 times too fast. Its 20 activation energies are off by 7 kJ/mol (42%), which missed. In that order CCSD(T), which lacks that Ti case, is off by 6%, 16%, elevenfold, eightfold and 21%. Four more cases have no calculated rate. Nearly all the rates are of silanes and germanes, and none is of Mo, W, Ru, Rh or Ir, nor of an exchange between centres, a silylation, an addition to an oxo or a transfer of O.", "In 47 random cases with a rate, most of them small, a separate search from other random starts gave one over ten times higher in 1 (2%), by 300,000 times, and over ten times lower in 2.", "DFT refines only the potential's lowest saddle for a stage, unless that fails. "], "molecules": {"MoI4": {"spin": "triplet", "other_spins_over_it_kJ_mol": {"singlet, as one determinant that mixes spins (⟨S²⟩ is 1.01 in ωB97M-V), so the pure spin's gap can be twice this": {"ωB97M-V": 33.4, "PW6B95-D3(BJ)": 30.6, "PBE0-D3(BJ)": 33.5, "r²SCAN-D4": 39.8}}, "reacting_bonds": ["Mo–I 2.53 Å, order 1.28"], "charges_e": ["Mo +0.34"], "dipole_D": 0.0, "symmetry_number": 12}, "HN(CH3)2": {"spin": "singlet", "reacting_bonds": ["H–N 1.01 Å, order 0.98"], "dipole_D": 1.07, "symmetry_number": 1}, "Mo(N(CH3)2)I3": {"spin": "triplet", "other_spins_over_it_kJ_mol": {"singlet, as one determinant that mixes spins (⟨S²⟩ is 0.94 in ωB97M-V), so the pure spin's gap can be twice this": {"ωB97M-V": 31.2, "PW6B95-D3(BJ)": 26.9, "PBE0-D3(BJ)": 30.0, "r²SCAN-D4": 34.5}}, "reacting_bonds": ["Mo–N 1.85 Å, order 1.22"], "charges_e": ["Mo +0.44"], "dipole_D": 5.06, "symmetry_number": 1}, "HI": {"spin": "singlet", "reacting_bonds": ["H–I 1.61 Å, order 0.99"], "dipole_D": 0.51, "symmetry_number": 1}}, "reaction_enthalpy_at_298_K_kJ_mol": {"ωB97M-V": 7.4, "PW6B95-D3(BJ)": 27.3, "PBE0-D3(BJ)": 21.1, "r²SCAN-D4": 21.3, "range": "19.9 kJ/mol, 103% of their mean size", "signs": "agree"}, "of_which_zero_point_kJ_mol": -15.1, "reaction_entropy_at_298_K_J_mol_K": 0.1, "ωB97M-V_reaction_free_energy_at_1_bar_kJ_mol": {"100 °C": 7.5, "200 °C": 7.3, "300 °C": 7.0, "400 °C": 6.5}, "paths": [{"whole_spin": "triplet", "tries": 152, "path": "The lowest found. A lower one may exist.", "stages": [{"saddle_between": "the reactants' complex and the products' complex, by descents on the potential, whose saddle is like this one", "imaginary_mode_cm-1": "821i", "enthalpy_over_the_free_reactants_at_298_K_kJ_mol": {"ωB97M-V": 30.2, "PW6B95-D3(BJ)": 39.5, "PBE0-D3(BJ)": 19.3, "r²SCAN-D4": 15.7, "range": "23.8 kJ/mol, 91% of their mean size", "signs": "agree"}, "of_which_zero_point_kJ_mol": -13.8, "entropy_at_298_K_J_mol_K": -146.2, "parting": ["Mo–I 4.28 Å, order 0.08", "H–N 1.36 Å, order 0.28"], "forming": ["Mo–N 1.96 Å, order 0.86", "H–I 1.82 Å, order 0.73"], "charge_on_the_first_reactants_atoms_e": -0.15, "spin_on_them": 1.94, "structure_Å": "Mo 0.00 0.00 0.00; I 1.70 0.14 -1.88; I 0.45 -2.01 1.49; I -2.25 -0.17 -1.16; I -0.55 4.16 -0.88; C -1.01 1.85 2.00; H -1.12 2.93 2.22; H -1.97 1.49 1.60; H -0.77 1.31 2.93; N 0.06 1.68 1.01; H -0.22 2.66 0.10; C 1.38 2.09 1.52; H 1.65 1.50 2.41; H 1.34 3.16 1.78; H 2.14 1.96 0.74"}], "lowest_complexes_found": [{"what": "the reactants' complex", "enthalpy_over_the_free_reactants_at_298_K_kJ_mol": {"ωB97M-V": -101.8, "PW6B95-D3(BJ)": -93.1, "PBE0-D3(BJ)": -96.9, "r²SCAN-D4": -81.9, "range": "19.9 kJ/mol, 21% of their mean size", "signs": "agree"}, "entropy_at_298_K_J_mol_K": -167.2, "parting": ["Mo–I 2.57 Å, order 1.19", "H–N 1.02 Å, order 0.94"], "forming": ["Mo–N 2.33 Å, order 0.39", "H–I 3.19 Å, order 0.00"], "charge_on_the_first_reactants_atoms_e": -0.16, "spin_on_them": 1.96}]}], "rates": {"°C": [100, 200, 300, 400], "log10_rate_constant_cm3_per_molecule_and_s": {"ωB97M-V": [-18.2, -17.3, -16.6, -16.1], "PW6B95-D3(BJ)": [-19.5, -18.3, -17.5, -16.8], "PBE0-D3(BJ)": [-16.9, -16.2, -15.7, -15.4], "r²SCAN-D4": [-16.4, -15.8, -15.4, -15.1], "range": [3.1, 2.5, 2.1, 1.7]}, "ωB97M-V_log10_chance_per_collision": [-8.7, -7.8, -7.2, -6.8], "ωB97M-V_limited_at_300_°C_by": "a saddle", "ωB97M-V_tunnelling_factor_at_the_highest_saddle": [1.6, 1.3, 1.2, 1.2]}, "run_times": ["search over shapes, conformers and spins, with the learned potential OrbMol-v2, 4 runs (2 to 13 atoms): 7 to 73 s each on 4 vCPUs (AMD EPYC, Intel Xeon).", "ωB97X-D3(BJ) relaxations and vibrations, and single points in four functionals, in PySCF (5 atoms): 7,653 s on 16 vCPUs (AMD EPYC).", "ωB97X-D3(BJ) relaxations and vibrations, and single points in four functionals, in PySCF, 2 runs (2 to 10 atoms): 11 to 95 s each on 4 vCPUs (AMD EPYC).", "ωB97X-D3(BJ) relaxations and vibrations, and single points in four functionals, in PySCF (13 atoms): 4,252 s on 8 vCPUs (AMD EPYC).", "search for a reaction's path, with the learned potential OrbMol-v2, 2 runs (15 atoms): 320 to 417 s each on 16 vCPUs (AMD EPYC, Intel Xeon).", "ωB97X-D3(BJ) saddle search and vibrations, and single points in four functionals, in PySCF (15 atoms): 3,119 s on 16 vCPUs (AMD EPYC).", "ωB97X-D3(BJ) relaxation of a complex, its vibrations, and single points in four functionals, in PySCF (15 atoms): 3,073 s on 16 vCPUs (AMD EPYC)."]}